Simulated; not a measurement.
{"material": "Pbcn Mo₂C(010) on Pnma BaSi₂O₅(100)", "family": "metals on semiconductors and insulators", "design": {"substrate": "BaSi2O5", "film": "Mo2C", "fit": 1}, "method": "One abrupt interface between two stoichiometric slabs in vacuum, at 0 K, with the film strained to the substrate. Indices are on the axes of each space group's standard setting. Each crystal was relaxed beforehand in r²SCAN+rVV10 in VASP. The learned potential PET-MAD ranked its faces and endings, and with D3 chose the arrangement, and but for magnetic metals and some other magnets set the film's thinning and inner displacements and each slab's far face, which DFT holds as they are. r²SCAN+rVV10 in our DFT code (PAW, 480 eV, dipole correction) relaxed up to 6 Å on each side of the interface, and the same atoms of each slab alone, for up to three pairs of endings. The values are those of the pair whose joined cell has the lowest energy in that DFT, once their unlike far faces are allowed for. The joined cells have the same atoms, and what one far face costs more than another is taken from single points of the same method, on slabs as wide as one repeat of the ending, which have those far faces, as the potential relaxed them, under the same top. Band edges are those of the unstrained bulk crystals in HSE06, plus any spin–orbit shift, lined up by the atoms' potentials in each slab's middle, and followed to the interface along any field there. The spin–orbit shifts of BaSi₂O₅ are from r²SCAN in VASP.", "check_against_measurements": {"summary": "The barriers were compared with published measurements on 249 pairs, whatever face was measured and with a pair's two barriers related by its measured gap, and were 0.45 eV off for electrons and 0.53 for holes (root mean square), with the largest misses on wide gaps. Their differences between two substrates under one metal beat predicting none, though for electrons only narrowly without the gaps of over 5 eV, but those between two metals on one substrate didn't: they were 0.44 eV off against 0.38, though 70% of those measured at 0.2 eV or more had the right sign. The works were compared with those of 62 pairs, mostly from liquid drops on ceramics or glass and then raised by 28% (the median by which the solid metals' calculated surface energies exceed their liquids' measured surface tensions), and were 0.76 J/m² too high on average, most of all on nitrides, SiC and diamond, and their differences were worse than predicting none (1.04 against 0.54 J/m²). The dipole is unchecked. Where two metals' barriers were calculated to differ by 0.65 eV or more, the measured difference was typically a third of that, so a ranking of metals is the calculation's, and may not hold in real contacts. The 25 electron barriers that were calculated at 0.6 eV or less, with 1.5 eV or more for holes, were 0.5 eV too low on average. About a fifth of the library was added after this comparison: most of its magnets, ordered alloys and semimetals, every crystal of over 24 atoms, and those with Pr, Nd or a noble gas. Eleven electron barriers with those metals, seven of them Cr's, were then 0.77 eV off, or 0.43 without Cr on BN, which was 2.2 eV too low. Three more were stopped unfinished.", "properties": {"electron barrier": {"bar": "missed, with an error in a change of substrate of 0.63 eV, against a bar of 0.40 and 1.31 for predicting no change", "least_change_taken_as_resolved": "0.65 eV"}, "hole barrier": {"bar": "missed, with an error in a change of substrate of 0.80 eV, against a bar of 0.40 and 1.71 for predicting no change", "least_change_taken_as_resolved": "0.8 eV"}}, "failed": {"a barrier's change between two metals on one substrate": "an error of 0.44 eV, against a bar of 0.40 and 0.38 for predicting no change", "work of separation": "an error in a change of 1.04 J/m², against a bar of 0.45 and 0.54 for predicting no change"}}, "known_limit": "Against measurements of liquid metals on crystals with a gap, this method's works of separation did worse than predicting no change. They are those of ideal, clean faces, and can be many times the measured ones, above all on diamond, SiC and nitrides.", "warnings": ["Only those faces of BaSi₂O₅ that have small cells were tried, so it may have one of lower energy.", "Nothing tests how far the two crystals would react in time, or whether this interface could be grown. Other faces, endings or oxygen contents can give very different values."], "caution": "Some of these results are doubtful; see the notes after them.", "substrate": {"formula": "BaSi2O5", "space_group": "Pnma", "lattice_lengths_A": [13.518, 7.658, 4.581], "face": "(100)", "cells_in_the_ending": 1, "outer_planes_before_relaxing": "Ba, O₂ at 0.6 Å, Si₂O at 1.8 Å, O₂ at 2.4 Å", "on_the_relaxed_bare_face": "each element's outermost atom lies at a depth of 0.0 Å for Ba, 0.3 Å for O and 1.6 Å for Si", "hse06_gap_eV": 6.68, "r2scan_rvv10_gap_without_spin_orbit_coupling_eV": 5.45, "spin_orbit_coupling_included": true, "bare_ionisation_energy_eV": 6.08, "bare_electron_affinity_eV": -0.6}, "film": {"formula": "Mo2C", "space_group": "Pbcn", "lattice_lengths_A": [4.721, 6.046, 5.207], "face": "(010)", "cells_in_the_ending": 1, "outer_planes_before_relaxing": "Mo₂C, Mo₂C at 1.5 Å", "on_the_relaxed_bare_face": "each element's outermost atom lies at a depth of 0.0 Å for C and 0.3 Å for Mo", "note": "The lattice lengths are the unstrained crystal's, and the bare levels the strained film's.", "bare_work_function_eV": 4.25}, "fit": "3 cells of Mo₂C(010) on 2 of BaSi₂O₅(100), with [100] along [001], in 70.2 Å² and 168 atoms; the film is strained by −2.0% and −3.0% in the plane and +2.8% along its normal", "values": {"electron_barrier_eV": 1.07, "hole_barrier_eV": 5.6, "work_of_separation_J_per_m2": 0.68, "shortest_distance_across_A": 2.21, "interface_dipole_eV": 3.77}, "standard_errors": {}, "definitions": {"electron_barrier_eV": "The substrate's conduction edge less the Fermi level.", "hole_barrier_eV": "The Fermi level less the substrate's valence edge.", "work_of_separation_J_per_m2": "The energy to part the interface into two relaxed slabs, with the film still strained.", "shortest_distance_across_A": "The shortest distance between an atom of the substrate and one of the film.", "interface_dipole_eV": "How far joining raises the film's levels against the substrate's, from where a common vacuum level puts them."}, "search": ["the learned potential PET-MAD, with D3's dispersion, relaxed 32 placings of 2 pairs of endings, and has a work of separation of 0.77 J/m² for this one", "BaSi₂O₅ ends, before relaxing and in one cell of its face, in Ba, O₂ at 0.6 Å, Si₂O at 1.8 Å, O₂ at 2.4 Å", "Mo₂C ends, before relaxing and in one cell of its face, in Mo₂C, Mo₂C at 1.5 Å"], "other_endings": ["in the same DFT with Mo₂C ending in another arrangement of the same planes, which ranks 0.23 J/m² behind: electron barrier 1.94 eV, hole barrier 4.73 eV, dipole +3.12 eV and work of separation 0.64 J/m², with a bare work function of 4.46 eV for Mo₂C and Mo–O nearest across (its joined cell's furthest atom, of O, moved 0.81 Å)"], "bonding": "shortest distance across 2.21 Å (Mo–O, the film's atom first); contacts within 1.17 times their covalent radii and 0.7 Å of both atoms' shortest: Mo–O 4.3 per nm² at 2.21–2.31 Å, C–Ba 2.9 per nm² at 2.54–2.97 Å, Mo–Ba 1.4 per nm² at 2.87 Å", "structure": {"cell_A": [[4.581, 0.0, 0.0], [0.0, 15.316, 0.0], [0.0, 0.0, 44.8]], "symbols": "Ba O O O Si Si O O O O Si Si O O O Ba Ba O O O Si Si O O O O Si Si O O O Ba Ba O O O Si Si O O O O Si Si O O O Ba Ba O O O Si Si O O O O Si Si O O O Ba Ba O O O Si Si O O O O Si Si O O O Ba Ba O O O Si Si O O O O Si Si O O O Ba C Mo Mo Mo Mo C C Mo Mo Mo Mo C C Mo Mo Mo Mo C C Mo Mo Mo Mo C C Mo Mo Mo Mo C C Mo Mo Mo Mo C C Mo Mo Mo Mo C C Mo Mo Mo Mo C C Mo Mo Mo Mo C C Mo Mo Mo Mo C C Mo Mo Mo Mo C C Mo Mo Mo Mo C", "substrate_atoms": 96, "positions_from_the_learned_potential_A": [[3.26, 1.92, 6.61], [1.18, 3.42, 6.96], [1.18, 0.41, 6.96], [0.2, 5.74, 7.93], [0.65, 7.28, 8.21], [0.65, 4.21, 8.21], [3.88, 3.43, 8.74], [3.88, 0.41, 8.74], [1.59, 4.27, 9.56], [1.59, 7.21, 9.56], [2.92, 0.36, 10.06], [2.92, 3.47, 10.06], [2.48, 1.92, 10.34], [3.5, 4.11, 11.38], [3.5, 7.38, 11.38], [1.0, 5.74, 11.95], [3.58, 1.91, 13.13], [1.08, 3.55, 13.7], [1.08, 0.28, 13.7], [2.15, 5.74, 14.72], [1.67, 7.29, 15.02], [1.67, 4.2, 15.02], [2.99, 3.38, 15.51], [2.99, 0.45, 15.51], [0.7, 4.28, 16.33], [0.7, 7.21, 16.33], [3.96, 0.37, 16.83], [3.96, 3.46, 16.83], [4.44, 1.91, 17.12], [3.37, 4.11, 18.14], [3.37, 7.38, 18.14], [1.29, 5.74, 18.71], [3.29, 1.91, 19.89], [1.03, 3.33, 20.59], [1.33, 0.17, 20.71], [0.3, 5.7, 21.46], [0.45, 7.32, 21.66], [0.87, 4.22, 21.88], [4.56, 3.6, 23.1], [4.47, 0.49, 22.98], [2.24, 4.52, 22.74], [1.25, 7.53, 23.06], [3.15, 0.62, 23.93], [3.08, 3.56, 23.77], [2.5, 2.06, 23.6], [3.07, 4.06, 25.26], [3.26, 6.84, 24.54], [0.87, 5.69, 24.94], [3.26, 9.57, 6.61], [1.18, 11.08, 6.96], [1.18, 8.07, 6.96], [0.2, 13.4, 7.93], [0.65, 14.93, 8.21], [0.65, 11.87, 8.21], [3.88, 11.09, 8.74], [3.88, 8.06, 8.74], [1.59, 11.93, 9.56], [1.59, 14.87, 9.56], [2.92, 8.02, 10.06], [2.92, 11.13, 10.06], [2.48, 9.57, 10.34], [3.5, 11.76, 11.38], [3.5, 15.04, 11.38], [1.0, 13.4, 11.95], [3.58, 9.57, 13.13], [1.08, 11.21, 13.7], [1.08, 7.94, 13.7], [2.15, 13.4, 14.72], [1.67, 14.94, 15.02], [1.67, 11.86, 15.02], [2.99, 11.03, 15.51], [2.99, 8.11, 15.51], [0.7, 11.94, 16.33], [0.7, 14.86, 16.33], [3.96, 8.03, 16.83], [3.96, 11.11, 16.83], [4.44, 9.57, 17.12], [3.37, 11.76, 18.14], [3.37, 15.04, 18.14], [1.29, 13.4, 18.71], [3.29, 9.57, 19.89], [1.48, 11.34, 20.73], [1.01, 8.01, 20.37], [0.43, 13.37, 22.1], [0.98, 14.92, 22.13], [0.99, 11.81, 22.14], [4.33, 10.89, 22.7], [3.56, 7.93, 22.05], [2.06, 11.84, 23.42], [2.17, 14.81, 23.27], [2.78, 7.89, 23.49], [3.27, 10.85, 23.95], [2.67, 9.38, 24.11], [3.91, 11.31, 25.33], [3.41, 0.28, 25.49], [0.39, 13.57, 24.94], [3.5, 5.09, 38.19], [0.13, 8.66, 37.83], [2.27, 6.62, 37.82], [2.28, 4.22, 36.55], [0.12, 5.95, 36.55], [3.49, 7.64, 36.58], [1.2, 5.09, 34.95], [2.37, 6.8, 34.95], [0.03, 8.48, 34.95], [0.04, 5.95, 33.43], [2.37, 4.24, 33.44], [1.2, 7.64, 33.44], [3.49, 5.08, 31.87], [0.08, 8.51, 31.87], [2.32, 6.78, 31.87], [2.33, 4.23, 30.36], [0.07, 5.92, 30.38], [3.48, 7.65, 30.38], [1.27, 5.01, 28.71], [2.34, 6.8, 28.84], [4.54, 8.55, 28.79], [4.46, 6.09, 27.69], [2.46, 4.0, 27.33], [1.1, 7.61, 27.18], [3.5, 15.3, 38.19], [0.13, 3.55, 37.83], [2.27, 1.52, 37.82], [2.28, 14.44, 36.55], [0.12, 0.85, 36.55], [3.49, 2.54, 36.58], [1.2, 15.3, 34.95], [2.37, 1.7, 34.95], [0.03, 3.38, 34.95], [0.04, 0.84, 33.43], [2.37, 14.45, 33.44], [1.2, 2.54, 33.44], [3.49, 15.3, 31.85], [0.09, 3.38, 31.86], [2.32, 1.67, 31.86], [2.33, 14.46, 30.32], [0.08, 0.83, 30.34], [3.49, 2.53, 30.35], [1.17, 0.02, 28.67], [2.38, 1.7, 28.74], [0.03, 3.36, 28.75], [4.54, 0.99, 27.33], [2.45, 14.36, 27.44], [1.15, 2.52, 27.05], [3.5, 10.2, 38.19], [0.13, 13.76, 37.83], [2.27, 11.73, 37.82], [2.28, 9.33, 36.55], [0.12, 11.06, 36.55], [3.49, 12.75, 36.58], [1.2, 10.19, 34.95], [2.37, 11.91, 34.95], [0.03, 13.59, 34.95], [0.04, 11.05, 33.43], [2.37, 9.34, 33.44], [1.2, 12.75, 33.44], [3.49, 10.21, 31.86], [0.09, 13.61, 31.86], [2.33, 11.91, 31.85], [2.31, 9.37, 30.36], [0.09, 11.05, 30.35], [3.51, 12.76, 30.35], [1.19, 10.21, 28.69], [2.42, 11.87, 28.77], [0.03, 13.6, 28.74], [4.58, 11.23, 27.35], [2.36, 9.12, 27.44], [1.34, 12.71, 27.18]], "relaxed_positions_A": [[3.26, 1.92, 6.61], [1.18, 3.42, 6.96], [1.18, 0.41, 6.96], [0.2, 5.74, 7.93], [0.65, 7.28, 8.21], [0.65, 4.21, 8.21], [3.88, 3.43, 8.74], [3.88, 0.41, 8.74], [1.59, 4.27, 9.56], [1.59, 7.21, 9.56], [2.92, 0.36, 10.06], [2.92, 3.47, 10.06], [2.48, 1.92, 10.34], [3.5, 4.11, 11.38], [3.5, 7.38, 11.38], [1.0, 5.74, 11.95], [3.58, 1.91, 13.13], [1.08, 3.55, 13.7], [1.08, 0.28, 13.7], [2.15, 5.74, 14.72], [1.67, 7.29, 15.02], [1.67, 4.2, 15.02], [2.99, 3.38, 15.51], [2.99, 0.45, 15.51], [0.7, 4.28, 16.33], [0.7, 7.21, 16.33], [3.96, 0.37, 16.83], [3.96, 3.46, 16.83], [4.44, 1.91, 17.12], [3.37, 4.11, 18.14], [3.37, 7.38, 18.14], [1.29, 5.74, 18.71], [3.29, 1.91, 19.89], [1.06, 3.32, 20.49], [1.35, 0.14, 20.61], [0.28, 5.66, 21.29], [0.42, 7.27, 21.57], [0.87, 4.2, 21.79], [4.52, 3.58, 22.97], [4.34, 0.5, 22.75], [2.22, 4.54, 22.64], [1.22, 7.45, 22.96], [3.1, 0.64, 23.82], [3.06, 3.57, 23.68], [2.45, 2.07, 23.48], [3.06, 4.06, 25.17], [3.27, 6.84, 24.43], [0.87, 5.68, 24.96], [3.26, 9.57, 6.61], [1.18, 11.08, 6.96], [1.18, 8.07, 6.96], [0.2, 13.4, 7.93], [0.65, 14.93, 8.21], [0.65, 11.87, 8.21], [3.88, 11.09, 8.74], [3.88, 8.06, 8.74], [1.59, 11.93, 9.56], [1.59, 14.87, 9.56], [2.92, 8.02, 10.06], [2.92, 11.13, 10.06], [2.48, 9.57, 10.34], [3.5, 11.76, 11.38], [3.5, 15.04, 11.38], [1.0, 13.4, 11.95], [3.58, 9.57, 13.13], [1.08, 11.21, 13.7], [1.08, 7.94, 13.7], [2.15, 13.4, 14.72], [1.67, 14.94, 15.02], [1.67, 11.86, 15.02], [2.99, 11.03, 15.51], [2.99, 8.11, 15.51], [0.7, 11.94, 16.33], [0.7, 14.86, 16.33], [3.96, 8.03, 16.83], [3.96, 11.11, 16.83], [4.44, 9.57, 17.12], [3.37, 11.76, 18.14], [3.37, 15.04, 18.14], [1.29, 13.4, 18.71], [3.29, 9.57, 19.89], [1.45, 11.34, 20.61], [1.0, 7.99, 20.28], [0.39, 13.36, 21.96], [0.93, 14.92, 22.04], [0.97, 11.81, 22.04], [4.31, 10.87, 22.58], [3.52, 7.85, 21.91], [2.05, 11.86, 23.29], [2.07, 14.84, 23.23], [2.75, 7.85, 23.37], [3.24, 10.83, 23.83], [2.59, 9.37, 23.86], [3.84, 11.23, 25.24], [3.46, 0.33, 25.36], [0.32, 13.51, 24.9], [3.5, 5.11, 38.13], [0.13, 8.68, 37.76], [2.27, 6.64, 37.76], [2.28, 4.24, 36.49], [0.12, 5.97, 36.49], [3.49, 7.66, 36.51], [1.2, 5.11, 34.88], [2.37, 6.82, 34.89], [0.03, 8.5, 34.89], [0.03, 5.96, 33.37], [2.37, 4.25, 33.37], [1.2, 7.66, 33.38], [3.49, 5.1, 31.8], [0.07, 8.52, 31.83], [2.33, 6.81, 31.84], [2.31, 4.24, 30.33], [0.11, 5.94, 30.32], [3.49, 7.66, 30.3], [1.28, 5.05, 28.67], [2.37, 6.8, 28.73], [4.54, 8.57, 28.71], [4.47, 6.11, 27.62], [2.48, 4.03, 27.34], [1.1, 7.67, 27.15], [3.5, 15.32, 38.13], [0.13, 3.57, 37.76], [2.27, 1.53, 37.76], [2.28, 14.45, 36.49], [0.12, 0.86, 36.49], [3.49, 2.55, 36.51], [1.2, 15.32, 34.88], [2.37, 1.71, 34.89], [0.03, 3.39, 34.89], [0.03, 0.86, 33.37], [2.37, 14.46, 33.37], [1.2, 2.56, 33.38], [3.49, 15.32, 31.79], [0.08, 3.4, 31.81], [2.33, 1.7, 31.81], [2.3, 14.48, 30.29], [0.1, 0.85, 30.29], [3.5, 2.55, 30.27], [1.17, 0.02, 28.64], [2.38, 1.69, 28.7], [0.02, 3.41, 28.68], [4.56, 0.98, 27.28], [2.43, 14.4, 27.38], [1.18, 2.5, 27.04], [3.5, 10.21, 38.13], [0.13, 13.78, 37.76], [2.27, 11.74, 37.76], [2.28, 9.35, 36.49], [0.12, 11.07, 36.49], [3.49, 12.76, 36.51], [1.2, 10.21, 34.88], [2.37, 11.92, 34.89], [0.03, 13.61, 34.89], [0.03, 11.07, 33.37], [2.37, 9.36, 33.37], [1.2, 12.77, 33.38], [3.49, 10.22, 31.79], [0.08, 13.62, 31.82], [2.33, 11.92, 31.81], [2.28, 9.37, 30.32], [0.11, 11.07, 30.31], [3.51, 12.78, 30.26], [1.19, 10.23, 28.66], [2.43, 11.88, 28.69], [0.01, 13.62, 28.65], [4.57, 11.21, 27.33], [2.38, 9.18, 27.4], [1.33, 12.74, 27.1]], "largest_force_eV_per_A": 0.061}, "notes_on_the_results": {"warnings": ["The comparison with measurements ranked the pairs of endings by their works of separation less the learned potential's costs of cutting their faces, and wasn't repeated with this ranking."]}, "run_times": ["structure search with the learned potential PET-MAD and D3 (168 atoms): 678 s on 16 vCPUs (AMD EPYC).", "r²SCAN+rVV10 potentials and edges of a bulk crystal in our DFT code (32 atoms): 9 s on 16 vCPUs (AMD EPYC).", "HSE06 band edges of a bulk crystal in our DFT code (32 atoms): 20 s on 60 vCPUs (Intel Xeon).", "r²SCAN+rVV10 relaxation of a slab in our DFT code, 2 runs (168 atoms): 2,964 to 3,051 s each on 16 vCPUs (Intel Xeon).", "r²SCAN+rVV10 single point of a slab in our DFT code, 5 runs (72 to 168 atoms): 65 to 550 s each on 16 vCPUs (AMD EPYC, Intel Xeon).", "r²SCAN+rVV10 relaxation of a slab in our DFT code, 3 runs (72 to 96 atoms): 69 to 147 s each on 16 vCPUs (AMD EPYC, Intel Xeon).", "r²SCAN+rVV10 single points of two or three slabs that differ in their far faces, for the ranking, in our DFT code (24 to 36 atoms): 111 s on 16 vCPUs (Intel Xeon).", "HSE06 band edges of BaSi₂O₅, at listed points and over the zone, in our DFT code (32 atoms): 20 s on 16 vCPUs (AMD EPYC)."]}